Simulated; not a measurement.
{"formula": "Ag2ZnO4", "space_group": "I4_1/a", "property": "lattice thermal conductivity", "of": {"temperature_K": 300}, "method": {"name": "harmonic phonons by finite displacements in r²SCAN", "program": "Our DFT code for the forces and phonopy 4.13 for the interpolation, with our own scripts for the force constants and sums", "known_error": "In our tests of r²SCAN, 11 of 136 crystals with a measured structure had an imaginary mode, and in 7 crystals whose lowest mode was at 20i to 73i cm⁻¹, VASP's lay within 9 cm⁻¹ of it."}, "notes": ["Wavevectors q are in the reciprocal axes of the conventional cell.", "The remaining notes are on the crystal's structure and ground state.", "The gap of an oxide of Zn, Cd, In or tetravalent Sn in r²SCAN is often half the real one."], "caution": "Some of these results are doubtful; see the notes after them.", "structure": {"origin_choice": 2, "cell": {"a": 5.584, "c": 10.382}, "sites": [["Ag", "8c", 0, 0, 0], ["Zn", "4b", 0, 0.25, 0.625], ["O", "16f", 0.1885, 0.0622, 0.8381]], "relaxed_in": "r²SCAN", "starting_structure": "a guess, made by putting other elements into a structure that a learned potential had relaxed, and scaling its cell"}, "values": {"conductivity_W_per_m_K": null}, "ground_state": {"method": "r²SCAN", "program": "our DFT code", "energy_above_hull_meV_per_atom": 115, "magnetic_order": "none"}, "notes_on_the_results": {"notes": ["No conductivity was calculated, since the Boltzmann equation needs every phonon to be real.", "There are imaginary modes at 4 of the 4 wavevectors that were calculated. The lowest calculated mode is 39i cm⁻¹ at the zone-boundary point q = (0, 0, 1). It has 88% of its kinetic energy on Zn, and moves the atoms mostly along c. Zn moves furthest. So the crystal would distort at 0 K, unless zero-point motion prevents it. Heat can make such a structure stable, which harmonic phonons can't show."]}, "run_times": {"this_property": ["Our DFT code, r²SCAN single point, 15 runs (14 atoms, 128 k-points): 19 to 38 s each on 4 vCPUs (AMD EPYC), summing to 8.0 min.", "Our DFT code, r²SCAN single point, 41 runs (28 atoms, 64 k-points): 18 to 30 s each on 16 vCPUs (AMD EPYC), summing to 16 min.", "Our DFT code, r²SCAN DFPT permittivity and Born charges with their ground state (14 atoms, 128 k-points, further k-points of its own for the field's response): 17 s on 16 vCPUs (AMD EPYC).", "phonopy, phonon spectrum and thermal properties from given force constants (14 atoms): 7 s on 4 vCPUs (AMD EPYC).", "phonopy, phonon density of states from given force constants (14 atoms): 5 s on 4 vCPUs (AMD EPYC).", "Together these used 4.8 vCPU-hours."]}}